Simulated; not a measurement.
{"formula": "BaPb3Ti4O12", "space_group": "Pmm2", "property": "Bader charges", "method": {"name": "r²SCAN, with Bader's analysis of the density", "program": "our DFT code", "known_error": "In our tests on over 100 crystals, our DFT code's and VASP's mean charges of an element differed by 0.01 e in the median, and by about 0.3 e at most, in perchlorates, where our DFT code's match a calculation with all the electrons."}, "notes": ["Sites are numbered by element in the order of the structure's list, and are given only where an element's atoms differ by 0.05 e or more.", "A Bader charge is not an oxidation state: in a salt it's usually smaller, and in an alloy it also counts how the atoms share the space.", "Our own script averages the atoms' charges, and gives any maximum of the density on a bond between two like atoms of a non-metal or metalloid to those atoms.", "The values leave out spin–orbit coupling.", "The remaining notes are on the crystal's structure and ground state.", "The gap in r²SCAN is typically 20 to 30% too narrow, by our tests."], "structure": {"cell": {"a": 3.892, "b": 15.553, "c": 4.315}, "sites": [["Ba", "1a", 0, 0, 0.0031], ["Pb", "1b", 0, 0.5, 0.0737], ["Pb", "2g", 0, 0.252, 0.0759], ["Ti", "2h", 0.5, 0.1264, 0.5241], ["Ti", "2h", 0.5, 0.3756, 0.5282], ["O", "1c", 0.5, 0, 0.4686], ["O", "1d", 0.5, 0.5, 0.4341], ["O", "2g", 0, 0.1274, 0.4477], ["O", "2g", 0, 0.3759, 0.4362], ["O", "2h", 0.5, 0.126, 0.9339], ["O", "2h", 0.5, 0.2516, 0.433], ["O", "2h", 0.5, 0.3756, 0.9336]], "relaxed_in": "r²SCAN", "starting_structure": "a guess, made by putting other elements into another crystal's structure, and relaxing or resizing it with learned potentials"}, "values": {"mean_charges_e": {"Ba": 1.58, "Pb": 1.43, "Ti": 2.29, "O": -1.25}, "charges_of_unlike_sites_e": {"O1": -1.31, "O2": -1.27, "O3": -1.29, "O4": -1.27, "O5": -1.21, "O6": -1.27, "O7": -1.18}, "mean_basin_volumes_Å3": {"Ba": 20.8, "Pb": 19.6, "Ti": 7.2, "O": 12.7}}, "ground_state": {"method": "r²SCAN", "program": "our DFT code", "energy_above_hull_meV_per_atom": 4, "magnetic_order": "none"}, "run_times": {"this_property": ["Our DFT code, r²SCAN single point with Bader charges (20 atoms, 160 k-points): 70 s on 4 vCPUs (Intel Xeon)."]}}